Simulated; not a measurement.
{"formula": "AlAsS4", "space_group": "I222", "property": "infrared spectrum", "method": {"name": "r²SCAN+rVV10, from the harmonic vibrations at Γ and the Born charges, with the response to a field in r²SCAN", "program": "dft", "known_error": "In our tests of r²SCAN on 200 measured infrared and Raman lines of 41 crystals, half of the frequencies were within 1.6% and nine in ten within 7%, soft ones worst, but no intensity was compared with a measurement."}, "notes": ["By symmetry, the optical modes are 3A, seen in Raman spectra alone; and 4B1 + 4B2 + 4B3, seen in both Raman and infrared spectra.", "Only a few kinds of bond are examined in naming a mode's motion, so it may also stretch others.", "The lines are at their harmonic, transverse frequencies. Stability away from Γ wasn't calculated. Intensities are areas, averaged over directions and for a mole of the formula as it's written. A relative one has the largest as 100, and is null where symmetry forbids the line. Brackets give the direction of the field that is absorbed. Only the main shares of the kinetic energy are given.", "The remaining notes are on the crystal's structure and ground state.", "The gap in r²SCAN+rVV10 is typically 20 to 30% too narrow, by our tests."], "caution": "Some of these results are doubtful; see the notes after them.", "structure": {"cell": {"a": 5.825, "b": 5.914, "c": 8.911}, "sites": [["Al", "2a", 0, 0, 0], ["As", "2b", 0.5, 0, 0], ["S", "8k", 0.2383, 0.2923, 0.3714]], "relaxed_in": "r²SCAN+rVV10", "starting_structure": "a guess, made by putting other elements into another crystal's structure, and relaxing or resizing it with learned potentials"}, "values": {"infrared_active_lines": 12, "strongest_line_cm-1": 382, "its_intensity_km_per_mol": 1045, "total_intensity_km_per_mol": 1713, "highest_polar_longitudinal_frequency_cm-1": 528, "lines": [{"frequency_cm-1": 73, "symmetry": "B3 (∥ a)", "relative_intensity": 0, "raman_active": true, "kinetic_energy": "S 100%"}, {"frequency_cm-1": 124, "symmetry": "B2 (∥ b)", "relative_intensity": 0, "raman_active": true, "kinetic_energy": "S 49%, Al 33%, As 18%"}, {"frequency_cm-1": 129, "symmetry": "A", "relative_intensity": null, "raman_active": true, "kinetic_energy": "S 100%"}, {"frequency_cm-1": 131, "symmetry": "B1 (∥ c)", "relative_intensity": 0, "raman_active": true, "kinetic_energy": "S 49%, Al 37%"}, {"frequency_cm-1": 162, "symmetry": "B2 (∥ b)", "relative_intensity": 1, "raman_active": true, "kinetic_energy": "S 82%, As 18%"}, {"frequency_cm-1": 170, "symmetry": "B1 (∥ c)", "relative_intensity": 1, "raman_active": true, "kinetic_energy": "S 77%, As 23%"}, {"frequency_cm-1": 282, "symmetry": "B3 (∥ a)", "relative_intensity": 6, "raman_active": true, "kinetic_energy": "S 54%, As 36%"}, {"frequency_cm-1": 326, "symmetry": "A", "relative_intensity": null, "raman_active": true, "kinetic_energy": "S 100%"}, {"frequency_cm-1": 354, "symmetry": "B1 (∥ c)", "relative_intensity": 0, "raman_active": true, "kinetic_energy": "S 62%, Al 25%"}, {"frequency_cm-1": 365, "symmetry": "B2 (∥ b)", "relative_intensity": 0, "raman_active": true, "kinetic_energy": "S 60%, Al 27%", "motion": "stretches Al–S and As–S"}, {"frequency_cm-1": 382, "symmetry": "B3 (∥ a)", "relative_intensity": 100, "raman_active": true, "kinetic_energy": "S 52%, Al 29%, As 19%", "motion": "stretches As–S"}, {"frequency_cm-1": 396, "symmetry": "A", "relative_intensity": null, "raman_active": true, "kinetic_energy": "S 100%", "motion": "stretches As–S"}, {"frequency_cm-1": 458, "symmetry": "B1 (∥ c)", "relative_intensity": 21, "raman_active": true, "kinetic_energy": "S 56%, Al 26%, As 18%", "motion": "stretches As–S and Al–S"}, {"frequency_cm-1": 466, "symmetry": "B2 (∥ b)", "relative_intensity": 16, "raman_active": true, "kinetic_energy": "S 53%, Al 29%, As 18%", "motion": "stretches As–S and Al–S"}, {"frequency_cm-1": 505, "symmetry": "B3 (∥ a)", "relative_intensity": 17, "raman_active": true, "kinetic_energy": "Al 49%, S 39%", "motion": "stretches Al–S"}]}, "ground_state": {"method": "r²SCAN+rVV10", "program": "dft", "energy_above_hull_meV_per_atom": 101, "magnetic_order": "none"}, "notes_on_the_results": {"notes": ["The Born charges, as means over directions and each element's atoms, are 2.30 for Al, 2.57 for As and −1.22 for S. A line's dipole needn't follow from the mean Born charges, since their principal values run from 1.29 to 4.07 for Al, from 1.80 to 3.92 for As and from −2.00 to −0.55 for S.", "The stiffness against its softest strain is too small, or too uncertain, to tell whether the structure is mechanically stable.", "The remaining notes are on the crystal's structure and ground state.", "Another structure of this formula, one built by analogy with a form of AlPS₄, in space group P-42c, lies 14 meV per atom below the crystal."]}, "run_times": {"this_property": ["r²SCAN+rVV10 finite-difference Γ-point phonons with their ground state (6 atoms, 5×5×5 k-mesh): 52 s on 16 vCPUs (Intel Xeon).", "r²SCAN DFPT permittivity and Born charges with their ground state (6 atoms, 5×5×5 k-mesh, further k-points of its own for the field's response): 11 s on 16 vCPUs (Intel Xeon).", "Together these used 17 vCPU-minutes."]}}